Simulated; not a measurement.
{"subject": "Segregation of H to the Σ11 (113)[1-10] symmetric tilt boundary of Mo (bcc)", "series": ["Guests at the Σ11 (113)[1-10] symmetric tilt boundary of Mo (bcc), in which the guest changes", "H at the grain boundaries of Mo (bcc), in which the boundary changes", "H at the Σ11 (113)[1-10] symmetric tilt boundary of bcc metals, in which the host changes"], "method": "Plane-wave PAW r²SCAN, at a cutoff of 510 eV, with no spin–orbit coupling, zero-point energy or entropy. The periodic cell has 168 sites and one guest for every 0.99 nm² of the boundary, 10.0 Å from its images. Its size is fixed, and its second boundary, whose atoms are held, is 13.6 Å away. The learned potential PET-MAD proposed forms at the boundary from 80 starts. r²SCAN relaxed 10 of those forms, mostly the likeliest to be lowest. The perfect crystal, in a cell of 128 sites, was searched likewise. The starts had the guest both on sites and in holes, and an atom that it replaces goes to the perfect crystal. A guest beside a vacancy wasn't tried, and a large one may lie lower there. Relaxations ran to 0.015 eV/Å, looser than the program's default, on 4 k-points with a Gaussian smearing of 0.25 eV. Each energy is a single point on 22 k-points, at a smearing of 0.15 eV, with a search for lower electronic states, extrapolated to no smearing. In those the program solves a few k-points and interpolates to the rest, which isn't its default, and the search's trials take a coarser mesh. The other cells' meshes are about as dense. The other methods are such single points on r²SCAN's lowest structures, scaled to their own volume of Mo: PBEsol (480 eV, lengths × 0.9932) and RPBE (480 eV, lengths × 1.008). Neighbours are an element's atoms up to 1.25 times as far as its nearest. A segregation energy is a form's energy less that of the guest's lowest form in the perfect crystal, so a negative one means that the boundary binds it. Whether the guest would dissolve or precipitate isn't tested.", "known_errors": "In our tests on 14 cases in metals, twice the area moved the lowest segregation energy by 0.04 eV on average (6% of the mean size, and at most 0.20 eV), and the change in the work of separation by 0.05 eV on average (5% of the mean size, and at most 0.39 eV). Harder searches on other potentials found a form over 0.05 eV lower, in the bulk or at the boundary, in none of 40 random cases, and on the faces in 1 of 40.", "lab_check": "This sort missed its lab check, of segregation energies in metals. Differences between guests' enthalpies in one metal were off by 0.43 eV, or 139% of their measured size. The median of three of our higher-energy boundaries stood for a polycrystal. Ours is the lowest site's energy at 0 K, while a measurement is made hot, and averages over many sites.", "clean_boundary": {"method": "r²SCAN", "crystal": "bcc", "sigma": 11, "disorientation_deg": 50.48, "energy_J_m2": 2.032, "excess_volume_A": 0.28, "work_of_separation_J_m2": 4.6, "roomiest_hole_radius_A": 2.22, "roomiest_hole_radius_in_the_bulk_A": 1.76, "repeat_in_coincidence_cells": 1, "found_by": "A search of 5,109 trials on interatomic potentials, ranked by the learned PET-MAD, varied the grains' slide, the boundary's number of atoms and its repeat, at the crystal's composition. r²SCAN relaxed the lowest candidates, and this is the lowest of those that ended soundly, or the simplest that ties with it."}, "in_the_perfect_crystal": [{"form": "interstitial", "r²SCAN": {"nearest_site_of_the_clean_cell_A": 1.76, "guest_to_neighbours_A": {"Mo": [1.83, 1.83, 1.83, 1.83]}, "guest_Voronoi_volume_A3": 8.8, "largest_move_of_the_host_A": 0.07, "guest_Bader_charge_e": -0.56}}], "at_the_boundary": [{"form": "interstitial, 0.2 Å from the plane", "such_places_per_nm2": 3.04, "r²SCAN": {"nearest_site_of_the_clean_cell_A": 1.99, "guest_to_neighbours_A": {"Mo": [2.05, 2.16, 2.16, 2.23, 2.33, 2.39, 2.41]}, "guest_Voronoi_volume_A3": 10.3, "largest_move_of_the_host_A": 0.1, "guest_Bader_charge_e": -0.44, "segregation_energy_eV": -0.93}}, {"form": "interstitial, 1.1 Å from the plane", "such_places_per_nm2": 6.07, "r²SCAN": {"nearest_site_of_the_clean_cell_A": 1.86, "guest_to_neighbours_A": {"Mo": [1.96, 1.96, 1.97, 2.0]}, "guest_Voronoi_volume_A3": 11.4, "largest_move_of_the_host_A": 0.12, "guest_Bader_charge_e": -0.52, "segregation_energy_eV": -0.83}}, {"form": "interstitial, 1.6 Å from the plane", "such_places_per_nm2": 3.04, "r²SCAN": {"nearest_site_of_the_clean_cell_A": 1.97, "guest_to_neighbours_A": {"Mo": [2.02, 2.1, 2.12, 2.19, 2.25, 2.35]}, "guest_Voronoi_volume_A3": 10.5, "largest_move_of_the_host_A": 0.08, "guest_Bader_charge_e": -0.45, "segregation_energy_eV": -0.8}}, {"form": "interstitial, 1.5 Å from the plane", "such_places_per_nm2": 6.07, "r²SCAN": {"nearest_site_of_the_clean_cell_A": 1.51, "guest_to_neighbours_A": {"Mo": [1.96, 1.96, 1.97, 2.0]}, "guest_Voronoi_volume_A3": 11.3, "largest_move_of_the_host_A": 0.56, "guest_Bader_charge_e": -0.52, "segregation_energy_eV": -0.79}}, {"form": "interstitial, 0.2 Å from the plane", "such_places_per_nm2": 6.07, "r²SCAN": {"nearest_site_of_the_clean_cell_A": 1.79, "guest_to_neighbours_A": {"Mo": [1.91, 1.92, 1.92, 1.93]}, "guest_Voronoi_volume_A3": 10.8, "largest_move_of_the_host_A": 0.15, "guest_Bader_charge_e": -0.54, "segregation_energy_eV": -0.79}}, {"form": "interstitial, 1.9 Å from the plane", "such_places_per_nm2": 3.04, "r²SCAN": {"nearest_site_of_the_clean_cell_A": 1.61, "guest_to_neighbours_A": {"Mo": [2.01, 2.09, 2.12, 2.21, 2.24, 2.31]}, "guest_Voronoi_volume_A3": 10.4, "largest_move_of_the_host_A": 0.51, "guest_Bader_charge_e": -0.45, "segregation_energy_eV": -0.76}}], "lowest_form": {"segregation_energy_eV": {"r²SCAN": -0.93, "PBEsol": -1.0, "RPBE": -0.87}, "agreement": "The methods agree on the sign. In r²SCAN, PBEsol and RPBE the boundary binds the guest. They span 0.13 eV, or 13% of the largest."}, "cohesion": {"method": "The cell is parted at the weakest cut that was found for the clean boundary (others may be as weak) by 13 Å of vacuum, with a dipole correction, and relaxed. The change in the work of separation is the guest's energy on the faces less that in its lowest form at the boundary (Rice and Wang's measure), so a positive one strengthens it and a negative one embrittles it. This is ideal brittle parting, with no plasticity, and it matters only as far as the guest gathers there. r²SCAN relaxed 8 of the potential's forms on the faces.", "lab_check": "This sort passed its lab check, of the sign of a guest's effect on cohesion in metals. Most of those measurements are loose, and the size of the change is unchecked.", "with_the_guest_in_its_lowest_form_on_or_just_under_either_face": {"form": "added, 0.7 Å beyond the outermost plane of a face", "r²SCAN": {"guest_to_neighbours_A": {"Mo": [1.89, 1.9]}, "largest_move_of_the_host_A": 0.07, "guest_Bader_charge_e": -0.5, "change_in_work_function_eV": 0.03, "segregation_energy_eV": -1.6}, "change_in_work_of_separation_eV_per_guest": {"r²SCAN": -0.67, "PBEsol": -0.48, "RPBE": -0.65}, "at_this_coverage": {"r²SCAN": {"J_m2": -0.11, "percent_of_the_clean_work": -2.4}}, "agreement": "The methods agree on the sign. In r²SCAN, PBEsol and RPBE it lowers the work of separation of the boundary. They span 0.19 eV, or 28% of the largest."}, "with_the_guest_left_where_that_cut_finds_it": "the same form"}, "structure": {"about": "The lowest form at the boundary, relaxed in r²SCAN, in Å, from the guest outwards. The boundary is normal to z.", "cell": [[6.684, 7.389, 0.0], [-6.684, 7.389, 0.0], [0.0, 0.0, 27.151]], "atoms": "H 0.00 0.00 0.00; Mo -0.03 2.04 -0.09; Mo 2.16 0.02 0.07; Mo -0.03 0.67 2.05; Mo -2.23 0.02 0.08; Mo -0.03 0.73 -2.21; Mo -0.03 -1.92 1.41; Mo -0.03 -1.87 -1.52; Mo 2.20 -2.63 -0.06; Mo -2.27 -2.63 -0.06; Mo 2.20 2.76 1.22; Mo -2.26 2.76 1.22; Mo 2.19 -1.28 2.83; Mo 2.19 2.81 -1.37; Mo -2.26 -1.28 2.83; Mo -2.26 2.81 -1.37; Mo 2.19 -1.21 -2.94; Mo -2.26 -1.21 -2.94; Mo 2.19 1.39 3.41; Mo -0.03 3.48 2.50; Mo -2.26 1.39 3.41; Mo -0.04 -0.62 4.33; Mo -0.03 3.55 -2.64; Mo 2.19 1.46 -3.57; Mo -2.26 1.46 -3.57; Mo -0.04 -0.55 -4.47; Mo -0.04 4.79 -0.06; Mo -0.03 -4.64 1.21; Mo -0.03 -4.60 -1.37; Mo 4.41 1.98 -0.09; Mo -4.48 1.98 -0.09; Mo 4.42 0.66 2.05; Mo -4.49 0.66 2.05; Mo 4.42 0.73 -2.23; Mo 4.42 -1.92 1.40; Mo 4.42 -1.85 -1.51; Mo -4.49 0.73 -2.23; Mo -0.03 -3.26 3.89; Mo -4.48 -1.92 1.41; Mo -4.49 -1.85 -1.51; Mo -0.03 -3.17 -4.02; Mo 2.19 -3.93 2.50; Mo 2.19 -3.85 -2.64; Mo -2.26 -3.93 2.50; Mo -2.26 -3.85 -2.64; Mo -0.03 2.08 4.83; Mo -0.03 2.17 -4.97; Mo 2.20 4.13 3.89; Mo -2.26 4.13 3.89; Mo 2.19 0.04 5.75; Mo -2.26 0.04 5.75; Mo 4.42 -0.62 4.32; Mo 2.19 4.22 -4.02; Mo -2.26 4.22 -4.02; Mo -4.49 -0.62 4.32; Mo 2.19 0.13 -5.89; Mo 2.19 -2.62 5.30; Mo 4.42 -0.54 -4.47; Mo -2.26 0.13 -5.89; Mo -2.26 -2.62 5.30; Mo -4.49 -0.54 -4.47; Mo 2.19 -2.54 -5.44; Mo -2.26 -2.54 -5.44; Mo 6.65 0.04 0.13; Mo -0.03 6.11 2.83; Mo -0.03 6.19 -2.94; Mo 4.42 2.09 4.83; Mo -0.03 -6.00 3.41; Mo -4.49 2.09 4.83; Mo -0.03 -5.92 -3.58; Mo -0.03 -1.96 6.72; Mo 4.42 2.18 -4.98; Mo -4.49 2.18 -4.98; Mo -0.04 -1.87 -6.85; Mo -0.03 4.77 5.30; Mo 2.19 2.74 6.23; Mo -2.26 2.74 6.23; Mo -0.04 0.72 7.20; Mo -0.03 4.85 -5.44; Mo 2.19 2.83 -6.38; Mo -2.26 2.83 -6.38; Mo -0.03 0.82 -7.34; Mo -0.03 -4.65 6.23; Mo -0.04 -4.56 -6.38; Mo 4.42 -1.96 6.72; Mo -4.49 -1.96 6.72; Mo 4.42 -1.87 -6.86; Mo -4.49 -1.87 -6.86; Mo -0.03 3.42 7.69; Mo 4.42 0.72 7.20; Mo -4.49 0.72 7.20; Mo 2.19 -1.30 8.14; Mo -2.26 -1.30 8.14; Mo -0.04 3.51 -7.83; Mo 4.42 0.82 -7.34; Mo -4.49 0.82 -7.34; Mo 2.19 -1.21 -8.28; Mo -2.26 -1.21 -8.28; Mo 2.19 -3.97 7.69; Mo -2.26 -3.96 7.69; Mo 2.19 1.37 8.60; Mo -2.26 1.37 8.60; Mo 2.19 -3.88 -7.83; Mo -2.26 -3.88 -7.83; Mo 2.19 1.48 -8.75; Mo -2.26 1.48 -8.75; Mo -0.03 -7.35 5.75; Mo -0.04 -7.26 -5.89; Mo -0.04 -0.67 9.55; Mo -0.03 -3.30 9.11; Mo -0.04 -0.57 -9.68; Mo -0.03 -3.21 -9.26; Mo -0.04 6.09 8.14; Mo -0.03 2.08 10.00; Mo 2.19 4.09 9.11; Mo -2.26 4.09 9.11; Mo -0.04 6.18 -8.28; Mo 2.19 4.18 -9.25; Mo -0.04 2.18 -10.17; Mo -2.26 4.18 -9.25; Mo -0.03 -6.02 8.60; Mo 4.42 -0.67 9.56; Mo -0.04 -5.91 -8.75; Mo -4.49 -0.67 9.56; Mo 4.42 -0.57 -9.68; Mo -4.49 -0.57 -9.68; Mo 4.42 2.08 10.00; Mo 2.19 0.01 10.94; Mo -4.49 2.08 10.00; Mo -2.26 0.01 10.94; Mo 2.19 -2.64 10.64; Mo -2.26 -2.64 10.64; Mo 2.19 -2.54 -10.74; Mo -2.26 -2.54 -10.74; Mo 2.19 0.10 -11.08; Mo 4.42 2.18 -10.17; Mo -2.26 0.10 -11.08; Mo -4.49 2.18 -10.17; Mo -0.04 4.75 10.64; Mo -0.04 4.85 -10.74; Mo 2.19 2.81 11.35; Mo -2.26 2.81 11.35; Mo 2.19 2.90 -11.54; Mo -2.26 2.90 -11.54; Mo -0.03 -1.99 12.07; Mo -0.03 0.74 12.21; Mo -0.03 -4.58 11.35; Mo -0.03 -1.90 -12.16; Mo -0.03 -4.49 -11.54; Mo -0.03 0.81 -12.36; Mo 6.65 0.01 10.94; Mo 4.42 -1.99 12.07; Mo 4.42 0.74 12.21; Mo -4.49 -1.99 12.07; Mo -4.49 0.74 12.21; Mo 4.42 -1.90 -12.16; Mo -4.49 -1.90 -12.16; Mo 4.42 0.81 -12.36; Mo -4.49 0.81 -12.36; Mo -0.04 -7.29 -11.08; Mo 2.19 1.56 13.48; Mo 2.19 -1.23 13.53; Mo -2.26 1.56 13.48; Mo -2.26 -1.23 13.53; Mo -0.03 3.52 -13.42; Mo 2.19 -3.87 -13.42; Mo -2.26 -3.87 -13.42; Mo -0.03 -5.83 13.48; Mo -0.03 6.16 13.53"}, "run_times": ["relaxations with the learned potential PET-MAD, which propose the guest's sites, 3 runs (128 to 168 atoms): 63 to 437 s each on 16 vCPUs (AMD EPYC).", "r²SCAN relaxation, 3 runs (128 to 129 atoms): 151 to 227 s each on 8 vCPUs (AMD EPYC).", "r²SCAN single point, with a search for lower electronic states, in the DFT code, 11 runs (128 to 169 atoms): 35 to 114 s each on one H200.", "PBEsol stresses of the perfect crystal, for its lattice, in the DFT code (1 atoms): 5 s on 16 vCPUs (AMD EPYC).", "PBEsol single point, with a search for lower electronic states, in the DFT code, 5 runs (129 to 169 atoms): 26 to 42 s each on one H200.", "PBEsol single point, with a search for lower electronic states, in the DFT code (128 atoms): 269 s on 16 vCPUs (AMD EPYC).", "RPBE stresses of the perfect crystal, for its lattice, in the DFT code (1 atoms): 4 s on 16 vCPUs (AMD EPYC).", "RPBE single point, with a search for lower electronic states, in the DFT code, 5 runs (129 to 169 atoms): 21 to 55 s each on one H200.", "RPBE single point, with a search for lower electronic states, in the DFT code (128 atoms): 164 s on 16 vCPUs (AMD EPYC).", "r²SCAN relaxation, 9 runs (168 to 169 atoms): 376 to 1,335 s each on 16 vCPUs (AMD EPYC, Intel Xeon).", "r²SCAN relaxation, 16 runs (168 to 169 atoms): 18 to 38 s each on one H200."]}